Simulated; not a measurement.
{"film": "amorphous Ga–Zn oxide (Ga:Zn = 2:1)", "defect": "one H in an oxygen vacancy", "series": "Single H atoms in oxygen vacancies in amorphous Ga–Zn oxide (Ga:Zn = 2:1), from site to site", "method": "Plane-wave PAW DFT in our DFT code, at the one k-point (¼, ¼, ¼) and at the film's own fixed lattice. r²SCAN found the structures, with the middle of a smooth cutoff at 330 eV in the searches and then at 540 eV. HSE06, DD-PBE0 and HISS are single points at those structures, at 510 eV. DD-PBE0 has 1/ε∞ = 0.313 of exact exchange, by the film's calculated ε∞, and HISS is a double range-separated hybrid. An even number of electrons was relaxed without spin, and then tested for a lower magnetic state in r²SCAN, but in the hybrids only at saddles with a narrow gap. \"HSE06, relaxed\" is no single point, but has each structure converged again in HSE06. At each charge DFT relaxed starting structures about the site, and for a full shell that stayed there a learned potential proposed more. The lowest form at the site was taken, which needn't be the lowest in the cell. Where hops were searched, it then settled, step by step, into any lower minimum that it reaches with its electrons kept, either over less than 0.2 eV or, if that minimum is no hop away, by a way no higher than its lowest hop. Values are for the settled form unless they say otherwise. Only forms with the H on metal were searched, and a hydroxyl beside trapped electrons may lie lower. Further electrons count as the defect's if a metal within 4.2 Å of the H has a good share of them, so their trap may be a new bond beside it. Some starts at −1 moved metals or an O by 1 to 3 Å to make room for one, and how fast such a form arises is unknown. The learned potential followed up only the first round of those starts, and only where that gave a new or lower form. A hop moves an O or H by over 1.5 Å to another site, or changes what an H is bonded to. It keeps any trapped electrons at every minimum and saddle on its way, and in r²SCAN has a barrier back of at least 0.15 eV. Its barrier is r²SCAN's highest saddle over the start, with no zero-point energy or correction for images. Where it has several, those within 0.1 eV of that one were tested too, and some lower ones, as where its prefactor is large. Its rate adds the waiting time over any of them that lengthens the wait by a quarter or more in some method. An untested one may still be the slowest. A rate is along that one way, and counts no time in any minimum but the start. A hop's end may fall further. A single hop may be undone, so these aren't the activation energies of diffusion. Climbing-image nudged elastic bands (NEBs) ran towards the likeliest neighbouring minima. A saddle was sought at each hump, and any that converged was relaxed down both sides, until saddles, or NEBs with no hump, joined the two ends, or a few rounds had run. The lowest hops found are given, with each sort of end in turn. Rates are from harmonic transition-state theory with quantum modes and no thermal expansion, times Skodje and Truhlar's tunnelling factor for a parabolic barrier. A prefactor is one saddle's rate divided by exp(−barrier/kT), so it includes the zero-point energy, which the barrier leaves out. Every method's rate has r²SCAN's prefactor, in which any other mode within 15 cm⁻¹ of zero counts as 15. The modes are the whole cell's, at the lower cutoff. Structures and charges are r²SCAN's. In, Ga and Zn count as bonded to O within 2.65, 2.35 and 2.5 Å, and to H within 2.45, 2.2 and 2.25. A bond to O is broken or made if it passes that by 0.15 Å on both sides. Coordinates are in Å from the O, the vacant site, the H or the middle of two H.", "film's_making": "The film is modelled by 8 cubic, periodic and stoichiometric cells of 168 atoms, with no surface and no hydrogen of their own. A learned potential cooled each from a melt, at 10 K/ps from 1,900 to 700 K, at no pressure. r²SCAN relaxed the cells to zero pressure, though a cube keeps a shear stress of about 1 GPa, and aged them: it put a vacancy (neutral, and +2) or a proton at each O, or a hydride beside each metal atom, relaxed, undid that and relaxed again, and kept any form that was over 0.04 eV lower with no O–O or metal–metal bond. A wider search can still find lower ones. A sputtered or ALD film isn't made so, and its structure may differ.", "known_errors": "At 34 sites r²SCAN's search was repeated with twice the effort and another seed. Of their 50 lowest barriers, 37 stayed within 0.05 eV. The rest moved by a median of 24%, and three several-fold, mostly as the defect began in another form. At the full cutoff and with opposite finite differences, 12 hops' r²SCAN prefactors moved by 0.08 of a decade (root mean square; 20%), but the harmonic approximation itself wasn't tested. Converged again in cells eight times as large, in r²SCAN at the lower cutoff, 61 barriers moved by 0.10 eV (root mean square; 12% of their mean), and most where the defect rearranges the film widely. Nine more had saddles whose filled level lay over r²SCAN's conduction edge or within 0.3 eV of it, and at least four of those ionised. Even with their electrons kept at the defect, the nine fell by 25% on average (17% in HSE06 at those structures), and two by over 75%. At the same structures, 31 r²SCAN barriers differed in VASP by 0.05 eV (root mean square; 6%). Against the RPA at the same structures, 36 barriers of defects with H were on average 12% lower in r²SCAN, and 7 to 8% in HSE06 and DD-PBE0, while HISS's scattered by 12%. For 24 of bare vacancies, the root mean square difference was 5% in HSE06 and DD-PBE0, 10% in r²SCAN and 14% in HISS.", "lab_check": "We found no measured barrier or rate that is known to be this defect's, so these values are unchecked. Models of films' anneals and transistors' drift that were built on like calculations have missed their tests against measurements.", "cell": {"atoms": "Ga48 Zn24 O96", "side_Å": 12.69, "film's_density_g/cm³": 5.08}, "site": "cell 3, site 167 (Ga3), an O that was chosen at random, apart from its cell's others", "charges": [{"charge": "+1", "start": {"vacant_O_site_in_the_perfect_film": {"its_metals_(and_how_many_O_each_has)": "Ga at 1.84 Å (4 O), Ga at 1.86 Å (4 O), Ga at 1.89 Å (5 O)", "Bader_charge_e": -1.33, "electron's_potential_energy_over_the_mean_at_O_eV": -0.31}, "hydrogen_is": "H on metal", "hydrogen": [{"nearest_O_Å": 2.77, "its_metals": "Ga at 1.66 Å (3 O), Ga at 1.83 Å (4 O)", "Bader_charge_e": -0.45}]}, "search": "48 relaxations at neighbouring places, 38 NEBs and 48 saddles", "hops": [{"hop": "from H on metal to a hydroxyl", "saddles_on_the_way": 1, "H_moves_Å": [2.25], "film's_change": {"furthest_move": "O by 0.82 Å", "move_over_0.5_Å": "2 O and 1 Zn", "bonds_broken": "1 Ga–O and 2 Zn–O", "bonds_made": "1 Ga–O and 2 Zn–O"}, "saddle": {"its_unstable_mode_moves_most": "H", "hydrogen": [{"nearest_O_Å": 1.45, "next_O_Å": 2.82, "between_those_O_Å": 3.31, "nearest_O's_metals": "Ga at 1.85 Å (4 O), Zn at 2.04 Å (4 O), Zn at 2.18 Å (5 O)", "its_metals": "Ga at 1.95 Å (3 O)", "Bader_charge_e": 0.11}], "atoms_within_3.5_Å_of_the_moving_H_xyz": "H 0.00 0.00 0.00; O -0.07 -0.68 1.28; Ga -0.41 1.52 -1.15; Ga 1.26 0.42 1.93; Ga 1.47 -0.38 -2.23; O 1.46 -2.00 -1.33; O 0.89 2.20 1.72; O -2.96 0.49 -0.55; O -1.52 2.70 -0.18; O 2.79 -0.26 1.34; Zn -2.07 -1.05 2.07; Zn 0.74 -2.46 1.88; O -1.32 1.23 -2.81", "imaginary_wavenumber_cm⁻¹": 1340}, "end": {"hydrogen_is": "a hydroxyl", "hydrogen": [{"nearest_O_Å": 0.977, "next_O_Å": 2.4, "between_those_O_Å": 3.19, "nearest_O's_metals": "Ga at 1.90 Å (4 O), Zn at 2.06 Å (4 O), Zn at 2.37 Å (5 O)", "Bader_charge_e": 0.6}], "trapped_electrons": {"of_the_highest_filled_level": "Ga with 3 O has 23% (and gains 0.73 e), Ga with 4 O has 17% (and gains 0.51 e)", "closest_of_those_metals": "Ga–Ga at 2.54 Å, against 3.18 in the perfect film"}}, "end_over_the_start_eV": {"r²SCAN": 0.26, "HSE06": 0.28, "DD-PBE0": 0.39, "HISS": 0.55, "HSE06, relaxed": 0.28}, "barrier_eV": {"r²SCAN": 1.54, "HSE06": 1.65, "DD-PBE0": 1.81, "HISS": 2.06, "HSE06, relaxed": 1.66}, "barrier's_range_across_methods": {"eV": 0.52, "percent_of_their_mean": 30}, "zero-point_change_eV": -0.14, "rates": {"100 °C": {"prefactor_THz": 16000.0, "log10_of_the_rate_per_second": {"r²SCAN": -4.6, "HSE06": -6.2, "DD-PBE0": -8.3, "HISS": -11.6, "HSE06, relaxed": -6.2}, "range_in_decades": 7.0, "H's_rate_over_D's": 5.0}, "250 °C": {"prefactor_THz": 3000.0, "log10_of_the_rate_per_second": {"r²SCAN": 0.6, "HSE06": -0.5, "DD-PBE0": -2.0, "HISS": -4.4, "HSE06, relaxed": -0.5}, "range_in_decades": 5.0, "H's_rate_over_D's": 2.4}, "400 °C": {"prefactor_THz": 1600.0, "log10_of_the_rate_per_second": {"r²SCAN": 3.7, "HSE06": 2.8, "DD-PBE0": 1.6, "HISS": -0.2, "HSE06, relaxed": 2.8}, "range_in_decades": 3.9, "H's_rate_over_D's": 1.9}}, "notes": ["Its prefactor is unusually large, as the modes are much softer at the saddle. The harmonic rate may be too high."]}, {"hop": "from H on metal to a hydroxyl", "saddles_on_the_way": 2, "H_moves_Å": [2.0], "film's_change": {"furthest_move": "Ga by 1.55 Å", "move_over_0.5_Å": "1 Ga, 5 O and 1 Zn", "bonds_broken": "1 Ga–O and 3 Zn–O", "bonds_made": "2 Ga–O and 3 Zn–O"}, "saddle": {"its_unstable_mode_moves_most": "H", "hydrogen": [{"nearest_O_Å": 1.336, "next_O_Å": 2.67, "between_those_O_Å": 3.51, "nearest_O's_metals": "Ga at 1.87 Å (4 O), Ga at 1.87 Å (4 O)", "its_metals": "Ga at 1.76 Å (3 O), Ga at 2.11 Å (4 O), Ga at 2.13 Å (4 O)", "Bader_charge_e": -0.03}], "atoms_within_3.5_Å_of_the_moving_H_xyz": "H 0.00 0.00 0.00; O 0.37 0.34 1.24; Ga -1.44 0.54 -0.86; Ga 0.45 -1.36 -1.55; Ga 0.36 -1.51 1.46; Ga 0.87 2.14 1.29; O -0.54 1.95 -1.74; O 0.54 -2.67 -0.09; O -2.43 1.35 0.50; O 2.44 -1.09 -1.09; O 2.44 2.08 0.33; O 0.65 -0.33 -3.16; Zn 3.30 0.22 0.02; O -2.36 0.06 -2.40; O -1.03 -2.11 2.44; O -0.50 3.29 0.78", "imaginary_wavenumber_cm⁻¹": 1215}, "end": {"hydrogen_is": "a hydroxyl", "hydrogen": [{"nearest_O_Å": 0.974, "next_O_Å": 2.25, "between_those_O_Å": 2.67, "nearest_O's_metals": "Ga at 1.95 Å (4 O), Ga at 2.01 Å (4 O)", "Bader_charge_e": 0.57}], "trapped_electrons": {"of_the_highest_filled_level": "Ga with 3 O has 19% (and gains 0.63 e), Ga with 4 O has 15% (and gains 0.52 e)", "closest_of_those_metals": "Ga–Ga at 2.58 Å, against 3.18 in the perfect film"}}, "end_over_the_start_eV": {"r²SCAN": 1.18, "HSE06": 1.21, "DD-PBE0": 1.37, "HISS": 1.67, "HSE06, relaxed": 1.21}, "barrier_eV": {"r²SCAN": 1.71, "HSE06": 1.79, "DD-PBE0": 1.95, "HISS": 2.22, "HSE06, relaxed": 1.79}, "barrier's_range_across_methods": {"eV": 0.52, "percent_of_their_mean": 27}, "zero-point_change_eV": -0.15, "rates": {"100 °C": {"prefactor_THz": 6700.0, "log10_of_the_rate_per_second": {"r²SCAN": -7.2, "HSE06": -8.3, "DD-PBE0": -10.4, "HISS": -14.2, "HSE06, relaxed": -8.3}, "range_in_decades": 7.0, "H's_rate_over_D's": 3.2}, "250 °C": {"prefactor_THz": 1800.0, "log10_of_the_rate_per_second": {"r²SCAN": -1.2, "HSE06": -2.0, "DD-PBE0": -3.5, "HISS": -6.2, "HSE06, relaxed": -2.0}, "range_in_decades": 5.0, "H's_rate_over_D's": 2.0}, "400 °C": {"prefactor_THz": 1000.0, "log10_of_the_rate_per_second": {"r²SCAN": 2.3, "HSE06": 1.6, "DD-PBE0": 0.5, "HISS": -1.6, "HSE06, relaxed": 1.6}, "range_in_decades": 3.9, "H's_rate_over_D's": 1.7}}, "notes": ["Its prefactor is unusually large, as the modes are much softer at the saddle. The harmonic rate may be too high, or another of its saddles may limit it."]}, {"hop": "H moves among the metals", "saddles_on_the_way": 2, "H_moves_Å": [3.44], "film's_change": {"furthest_move": "Ga by 1.88 Å", "move_over_0.5_Å": "1 Ga, 6 O and 1 Zn", "bonds_broken": "1 Ga–O and 1 Zn–O", "bonds_made": "3 Ga–O and 1 Zn–O"}, "saddle": {"its_unstable_mode_moves_most": "H", "hydrogen": [{"nearest_O_Å": 2.521, "its_metals": "Zn at 1.58 Å (3 O)", "Bader_charge_e": -0.39}], "atoms_within_3.5_Å_of_the_moving_H_xyz": "H 0.00 0.00 0.00; Zn 0.12 -0.57 -1.46; Zn -1.17 -2.00 0.37; O 0.49 0.54 2.41; O -2.41 -0.62 0.91; O 2.36 -0.52 -1.15; Zn -1.48 0.37 2.24; O -0.97 -2.14 -1.54; Zn 1.50 -1.10 2.24; O -2.26 2.00 -0.30; O 0.73 0.44 -3.01; O 0.03 -2.41 2.03; Ga -3.32 0.36 -0.32; Ga 2.46 0.94 -2.19; Ga 1.88 1.69 2.36", "imaginary_wavenumber_cm⁻¹": 135}, "end": {"hydrogen_is": "H on metal", "hydrogen": [{"nearest_O_Å": 2.335, "its_metals": "Zn at 1.68 Å (4 O), Zn at 1.72 Å (4 O)", "Bader_charge_e": -0.41}]}, "end_over_the_start_eV": {"r²SCAN": 2.54, "HSE06": 2.69, "DD-PBE0": 2.75, "HISS": 2.95, "HSE06, relaxed": 2.68}, "barrier_eV": {"r²SCAN": 2.77, "HSE06": 2.9, "DD-PBE0": 2.98, "HISS": 3.22, "HSE06, relaxed": 2.89}, "barrier's_range_across_methods": {"eV": 0.44, "percent_of_their_mean": 15}, "zero-point_change_eV": -0.07, "rates": {"100 °C": {"prefactor_THz": 240.0, "log10_of_the_rate_per_second": {"r²SCAN": -23.1, "HSE06": -24.7, "DD-PBE0": -25.9, "HISS": -29.1, "HSE06, relaxed": -24.7}, "range_in_decades": 6.0, "H's_rate_over_D's": 1.3}, "250 °C": {"prefactor_THz": 170.0, "log10_of_the_rate_per_second": {"r²SCAN": -12.5, "HSE06": -13.7, "DD-PBE0": -14.5, "HISS": -16.8, "HSE06, relaxed": -13.6}, "range_in_decades": 4.3, "H's_rate_over_D's": 1.2}, "400 °C": {"prefactor_THz": 150.0, "log10_of_the_rate_per_second": {"r²SCAN": -6.6, "HSE06": -7.5, "DD-PBE0": -8.2, "HISS": -9.9, "HSE06, relaxed": -7.5}, "range_in_decades": 3.3, "H's_rate_over_D's": 1.2}}}]}], "note_on_the_runs": "A run of rough relaxations has up to four, with the time of all and the steps of the longest.", "run_times": ["rough r²SCAN relaxations of a search, in our DFT code, 17 runs (168 atoms): 461 to 2,328 s each on 4 vCPUs (AMD EPYC, Intel Xeon).", "rough r²SCAN bands, with their saddles and descents, in our DFT code, 36 runs (168 atoms): 252 to 8,869 s each on 4 vCPUs (AMD EPYC, Intel Xeon).", "rough r²SCAN bands, with their saddles and descents, in our DFT code, 2 runs (168 atoms): 1,014 to 1,283 s each on 8 vCPUs (AMD EPYC, Intel Xeon).", "r²SCAN saddle search and single point, in our DFT code, 3 runs (168 atoms): 220 to 435 s each on 8 vCPUs (Intel Xeon).", "single points in HSE06, DD-PBE0, HISS, with the search for lower states, in our DFT code, 6 runs (168 atoms): 37 to 59 s each on one H100.", "HSE06 saddle search and single point, in our DFT code, 3 runs (168 atoms): 24 to 32 s each on one H100.", "r²SCAN relaxation and single point, in our DFT code, 3 runs (168 atoms): 194 to 467 s each on 8 vCPUs (AMD EPYC, Intel Xeon).", "HSE06 relaxation and single point, in our DFT code, 3 runs (168 atoms): 21 to 26 s each on one H100.", "the whole cell's rough r²SCAN force constants, by finite differences, in our DFT code, 4 runs (168 atoms): 161 to 183 s each on one H100."]}